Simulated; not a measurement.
{"property": "energy of slip along a plane", "host": "TiSi2", "host_structure": "C49", "slip": "slip by [1 0 -1] on (0 1 0)", "series": ["The slip by [1 0 -1] on (0 1 0) in C49 crystals", "Slip in C49 TiSi2"], "definition": "It's the generalised stacking-fault energy: the excess over the perfect crystal, for each unit of area, as the crystal above a plane slips on that below. Its highest value is the unstable fault energy, and isn't a dislocation's Peierls barrier. On the straight path the atoms and the cell relax only along the normal. Its second half mirrors its first. On the free path they also relax sideways, at right angles to the vector. No atom relaxes along the vector, and the plane keeps its smallest cell, so a lower route may exist. This slip was chosen for its wide gap and short vector, and needn't be one that the crystal uses. Where the plane has unlike gaps between its layers of atoms, the curve is for one of them, which the structure shows.", "method": "r²SCAN, with plane waves and PAW, in a leaning periodic cell of 18 atoms with no vacuum, and one slip plane in its 20 Å. The learned potential PET-MAD mapped 187 shifts, up to 1.8 Å to either side of the straight path, in each of 3 gaps between atomic planes, and chose the gap. Its lowest route gave the free path's starts. The plane waves faded out smoothly about a cutoff of 360 eV, with Gaussian smearing of 0.2 eV, and energies are taken to zero width. It was relaxed on 9×9×2 k-points, and its energy is on 16×16×3. The DFT code's search for lower electronic states ran on each final structure, and included magnetic ones. PBEsol, RPBE and LDA repeated the highest points as single points on r²SCAN's structures, at 330, 330 and 330 eV. The structures were scaled by 0.995 for PBEsol, 1.011 for RPBE and 0.988 for LDA, which brings the pure host to that functional's own volume. There is no spin–orbit coupling, and no vibration or temperature. Neighbours are listed out to 3.06 Å, or to 1.22 times the nearest one's distance if that is more.", "known_errors": "The energy of slip hasn't been checked against measurements. Cells half as long again moved six curves' tops by 0.3% on average. A search on a wider grid, with about four times the points, found no lower unbroken path for any of 20 curves drawn at random.", "geometry_r2SCAN": {"vector_in_the_printed_cells_ang": [-3.527, -3.566, 0.0], "its_length_ang": 5.015, "gap_between_the_atomic_planes_ang": 1.576}, "straight_path": {"highest_energy_mJ_per_m2": {"r2SCAN": 1866, "PBEsol": 1835, "RPBE": 1598, "LDA": 1898}, "agreement": "The methods agree on the sign. They span 300, or 17% of their mean size.", "its_share_of_the_vector": 0.25, "steepest_slope_r2SCAN_GPa": 23.93, "curve_r2SCAN": {"share_of_the_vector": [0.062, 0.125, 0.188, 0.25, 0.312, 0.375, 0.438, 0.5], "energy_mJ_per_m2": [319, 1011, 1680, 1866, 1688, 1025, 332, 16.7], "restoring_stress_GPa": [18.4, 23.41, 14.49, 0.02, -13.92, -23.43, -18.32, 0.0], "expansion_along_the_normal_ang": [0.04, 0.16, 0.37, 0.55, 0.37, 0.14, 0.03, -0.02], "shortest_distance_across_the_plane_ang": ["Si–Si 2.28", "Si–Si 2.27", "Si–Si 2.30", "Si–Si 2.33", "Si–Si 2.30", "Si–Si 2.27", "Si–Si 2.28", "Si–Si 2.38"]}, "at_the_highest_point_r2SCAN": {"on_the_coarser_mesh_mJ_per_m2": 1878, "nearest_inequivalent_atoms": [{"element": "Si", "height_ang": -3.62, "neighbours_ang": "4 Si at 2.508, 2 Ti at 2.640, 2 Ti at 2.700", "bader_charge_e": -0.46}, {"element": "Ti", "height_ang": -1.66, "neighbours_ang": "4 Si at 2.597, 2 Si at 2.640, 2 Si at 2.648, 1 Si at 2.925", "bader_charge_e": 1.25}, {"element": "Si", "height_ang": -0.98, "neighbours_ang": "1 Si at 2.332, 4 Ti at 2.597, 1 Ti at 2.925", "bader_charge_e": -0.78}], "cell_ang": [[3.527, 0.0, 0.0], [0.0, 3.566, 0.0], [0.882, -0.891, 20.815]], "atoms_ang": ["Si 3.527 2.674 0.469", "Ti 1.764 0.891 1.037", "Si 1.764 2.674 3.065", "Si 3.527 0.891 3.072", "Ti 3.527 2.674 5.030", "Si 1.764 0.891 5.706", "Si 0.882 1.783 7.673", "Ti 2.645 0.000 8.350", "Si 2.645 1.783 10.307", "Si 0.882 0.000 10.315", "Ti 0.882 1.783 12.342", "Si 2.645 0.000 12.911", "Si 2.645 1.783 14.496", "Ti 0.882 0.000 15.113", "Si 0.882 1.783 17.092", "Si 2.645 0.000 17.103", "Ti 2.645 1.783 19.082", "Si 0.882 0.000 19.699"]}}, "free_path": {"highest_energy_mJ_per_m2": {"r2SCAN": 1794, "PBEsol": 1746, "RPBE": 1527, "LDA": 1802}, "agreement": "The methods agree on the sign. They span 275, or 16% of their mean size.", "its_share_of_the_vector": 0.75, "curve_r2SCAN": {"share_of_the_vector": [0.062, 0.125, 0.188, 0.25, 0.312, 0.375, 0.438, 0.5, 0.562, 0.625, 0.688, 0.75, 0.812, 0.875, 0.938], "energy_mJ_per_m2": [273, 923, 1597, 1794, 1595, 928, 283, 16.7, 283, 928, 1595, 1794, 1597, 923, 273], "restoring_stress_GPa": [16.31, 22.91, 15.02, -0.09, -14.91, -22.71, -15.98, 0.0, 15.99, 22.72, 14.9, 0.1, -15.02, -22.88, -16.32], "expansion_along_the_normal_ang": [0.06, 0.2, 0.39, 0.54, 0.37, 0.18, 0.04, -0.02, 0.04, 0.18, 0.37, 0.54, 0.39, 0.2, 0.06], "move_to_the_side_ang": [-0.06, -0.12, -0.15, -0.17, -0.16, -0.13, -0.06, 0.0, 0.07, 0.13, 0.17, 0.17, 0.15, 0.12, 0.06], "shortest_distance_across_the_plane_ang": ["Si–Si 2.32", "Si–Si 2.31", "Si–Si 2.33", "Si–Si 2.36", "Si–Si 2.34", "Si–Si 2.32", "Si–Si 2.32", "Si–Si 2.38", "Si–Si 2.32", "Si–Si 2.32", "Si–Si 2.34", "Si–Si 2.36", "Si–Si 2.33", "Si–Si 2.32", "Si–Si 2.32"]}, "at_the_highest_point_r2SCAN": {"on_the_coarser_mesh_mJ_per_m2": 1805, "nearest_inequivalent_atoms": [{"element": "Si", "height_ang": -3.61, "neighbours_ang": "4 Si at 2.508, 2 Ti at 2.643, 2 Ti at 2.695", "bader_charge_e": -0.49}, {"element": "Ti", "height_ang": -1.66, "neighbours_ang": "1 Si at 2.585, 2 Si at 2.618, 2 Si at 2.636, 2 Si at 2.643, 1 Si at 2.651, 1 Si at 2.776", "bader_charge_e": 1.26}, {"element": "Si", "height_ang": -0.91, "neighbours_ang": "1 Si at 2.360, 1 Ti at 2.585, 2 Ti at 2.618, 1 Ti at 2.651, 1 Ti at 2.775", "bader_charge_e": -0.77}], "cell_ang": [[3.527, 0.0, 0.0], [0.0, 3.566, 0.0], [-0.761, 0.772, 20.812]], "atoms_ang": ["Si 0.085 2.591 0.542", "Ti 1.848 0.807 1.106", "Si 1.849 2.590 3.136", "Si 0.084 0.808 3.144", "Ti 0.082 2.593 5.096", "Si 1.821 0.834 5.847", "Si 2.878 3.335 7.668", "Ti 1.090 1.577 8.419", "Si 1.088 3.361 10.371", "Si 2.851 1.579 10.380", "Ti 2.851 3.362 12.409", "Si 1.088 1.579 12.974", "Si 1.088 3.362 14.560", "Ti 2.851 1.579 15.179", "Si 2.851 3.362 17.158", "Si 1.088 1.579 17.169", "Ti 1.087 3.362 19.148", "Si 2.851 1.579 19.767"]}}, "perfect_crystal_r2SCAN": {"space_group": "Cmcm (63)", "unstrained_cell_to_which_the_indices_refer": {"a_ang": 3.527, "b_ang": 13.513, "c_ang": 3.566, "alpha": 90.0, "beta": 90.0, "gamma": 90.0}, "bulk_modulus_at_fixed_shape_and_sites_GPa": 146, "atoms": [{"element": "Si", "neighbours_ang": "2 Si at 2.380, 4 Ti at 2.580, 2 Ti at 2.806", "bader_charge_e": -0.77}, {"element": "Ti", "neighbours_ang": "4 Si at 2.580, 2 Si at 2.658, 2 Si at 2.664, 2 Si at 2.806", "bader_charge_e": 1.25}, {"element": "Si", "neighbours_ang": "4 Si at 2.508, 2 Ti at 2.658, 2 Ti at 2.664", "bader_charge_e": -0.47}]}, "run_times": ["r²SCAN relaxation of the perfect crystal, in the DFT code (6 atoms): 96 s on 8 vCPUs (AMD EPYC).", "a search of paths of slip on the learned potential PET-MAD (12 atoms): 59 s on 16 vCPUs (AMD EPYC).", "r²SCAN single points of the perfect crystal, in the DFT code (18 atoms): 108 s on 8 vCPUs (AMD EPYC).", "r²SCAN relaxations and single points along a slip, in the DFT code, 3 runs (18 atoms): 135 to 1,742 s each on 16 vCPUs (AMD EPYC).", "PBEsol search for the perfect crystal's volume, in the DFT code (6 atoms): 26 s on 8 vCPUs (AMD EPYC).", "PBEsol single points on r²SCAN's structures, in the DFT code (18 atoms): 107 s on 16 vCPUs (AMD EPYC).", "RPBE search for the perfect crystal's volume, in the DFT code (6 atoms): 33 s on 8 vCPUs (AMD EPYC).", "RPBE single points on r²SCAN's structures, in the DFT code (18 atoms): 117 s on 16 vCPUs (AMD EPYC).", "LDA search for the perfect crystal's volume, in the DFT code (6 atoms): 25 s on 8 vCPUs (AMD EPYC).", "LDA single points on r²SCAN's structures, in the DFT code (18 atoms): 98 s on 16 vCPUs (AMD EPYC)."]}